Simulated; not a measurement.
{"property": "local vibrational modes of a defect", "host": "Hf₀.₅Zr₀.₅O₂ in hafnia's polar orthorhombic form, with Hf and Zr in alternate (001) planes", "formula": "HfZrO4", "defect": "N on a site of O paired with Ta on a site of Hf", "symbol": "N_O–Ta_Hf", "charge": "-2", "space_group_of_the_host": "Pc", "series": ["Local modes of N on a site of O paired with another defect, in Hf₀.₅Zr₀.₅O₂ in hafnia's polar orthorhombic form, with Hf and Zr in alternate (001) planes", "Local modes of N_O–Ta_Hf in Hf₀.₅Zr₀.₅O₂ in hafnia's polar orthorhombic form, with Hf and Zr in alternate (001) planes, by charge", "Local modes of N_O–Ta_Hf(-2) across hosts"], "method": "Every value is calculated by DFT, and not measured, in the plane-wave PAW program VASP 6.6.1, and is in the meta-GGA r²SCAN unless it's under another method's name. The cell has 96 sites, on the lattice of r²SCAN in our DFT code, with one mean-value k-point, a cutoff of 500 eV and the PAW files Hf_sv_GW, N_GW_new, O_GW_new, Ta_sv_GW and Zr_sv_GW. Its charge has a uniform background, and its forces no correction for that. Each run began with a rough one in PBEsol, from neutral atoms, whose mismatch in charge can set off a BRMIX warning there. The form and spin that it starts from were the lowest at this charge in HSE06, in a search of many sites, shapes and spins in our DFT code, on an earlier build, in which this charge is stable for some Fermi levels. That leaves out states whose carrier spreads into the host's bands. Such a search misses a lower form in about 4% of cases. r²SCAN relaxed that start, and moved the light atom (N#1) by ±0.02 Å along three axes. The other force constants began as the perfect supercell's in r²SCAN, with guessed springs for new bonds. Those that a local mode needs were then calculated, by further moves along it, until at least 95% of it lay along calculated moves. That analysis is by our own code. To compare methods, the screened hybrid HSE06 and the GGAs PBEsol and RPBE were each set to relax the defect in that cell, and to move one light atom there along its stiffest axis. All keep that one lattice. Each method's own would change its values. There is no dispersion term, spin–orbit coupling, temperature or zero-point expansion of the lattice.", "lab_check": "For modes of heavier atoms, r²SCAN passed a check against 45 measured lines in semiconductors, with none in an oxide. It found no mode for one. Its harmonic values of the rest were 2.0% off on average and 9% at worst, and its changes between defects in one host were 8% off, with the right sign in 269 of the 270 that were over 3%. HSE06 was about 2% off, and PBEsol and RPBE 3 to 4% too low. Over both H and heavier atoms, 45 isotope shifts were 4.6% off. Most of the measured lines were read in abstracts, reviews and tables, and no mode in a gap of the host's bands was among them.", "known_error": "In 95 defects in oxides, nitrides and other crystals with wide gaps, a cell of about twice this size changed local modes by 0.5% on average and 2.6% at most, but for one that relaxed otherwise. A 2×2×2 k-mesh changed those of about 120 defects by 0.2% on average and 3% at most. Harder PAW files at 950 eV changed 115 defects' modes by 0.5% on average and 7% at most. Moving every atom changed three defects' by at most 0.2%. A mode near a band's edge can count as local in one cell and not in another, and one can be missed if it's weakly localised, above all in a gap, or if it lies mostly on a displaced neighbour. Under 1,000 cm⁻¹ HSE06's values, which come from its forces, are now and then rough. ", "definitions": "A local mode here lies outside the perfect crystal's phonon bands (over 1% above their top, or in a gap and 2.5% clear of them), and has at least 30% of its kinetic energy on the light atoms and their neighbours. The defect's other atoms may have modes of their own, which are given apart, and only where they were calculated and lie over 2% above the bands. The point group is that of the atoms within about 3 Å of the defect, to 0.05 Å. Modes that it makes degenerate are given as one, at their mean, since the cell's shape and its k-points can split them, and can lower the point group too. Wavenumbers are harmonic unless they're called anharmonic, and are for each element's commonest isotope. Whether a mode shows in infrared absorption or Raman scattering isn't calculated. A light atom's force constants and own wavenumbers are with every other atom held, along its three principal axes, and aren't lines of a spectrum. Its quartiles are those of the wavenumbers among which its kinetic energy along that axis is shared once all atoms move. Inside the host's bands these are rough, since they rest mostly on the perfect crystal's force constants, and are no sharp lines. A small v is a vacancy.", "structure_in_r²SCAN": {"shape": "One Ta lies 0.36 Å from a 7-fold site of Hf, with 1 N at 1.98 Å and 6 O at 2.05 to 2.80 Å. One N lies on a 4-fold site of O, with 1 Ta at 1.98 Å, 2 Zr at 2.15 to 2.22 Å, 1 Hf at 2.20 Å and 4 O at 2.59 to 2.67 Å. Those two atoms are 1.98 Å apart. Of the host's other atoms, these have drawn together: O–Zr from 3.23 to 2.69 Å.", "point_group": "C1", "atoms_Å": {"N#1": "0.000 0.000 0.000", "Ta#2": "-0.721 1.292 1.320", "Zr#3": "-1.367 -1.040 -1.286", "Hf#4": "1.552 -1.008 1.180", "Zr#5": "1.211 1.250 -1.372", "O#6": "0.113 -0.279 2.573", "O#7": "0.540 2.558 0.205", "O#8": "0.192 -0.114 -2.649", "O#9": "2.646 0.337 -0.089"}, "largest_force_left_eV/Å": 0.01}, "electrons_in_r²SCAN": {"net_spin_μB": 0, "least_gap_within_one_spin_at_the_k_point_eV": 1.08, "energies_of_other_net_spins_above_it_unrelaxed_eV": {"2 μB": 0.77}}, "top_of_the_host's_phonon_bands_in_r²SCAN": "784 cm⁻¹, from the force constants of a perfect cell of 144 sites. Those lack the long-range field of the longest longitudinal optical waves, which may lie higher, or in a gap. Without that field a gap among the optical bands can also close, and a mode in it then isn't listed.", "local_modes": "In r²SCAN none was found about N#1, whose motion is shared among the host's own modes, or only weakly localised.", "light_atoms_in_r²SCAN": [{"atom": "N#1", "neighbours_Å": {"Ta#2": 1.983, "Zr#3": 2.146, "Hf#4": 2.195, "Zr#5": 2.216, "O#6": 2.59, "O#7": 2.623, "O#8": 2.659, "O#9": 2.669}, "principal_axes": [{"axis": "-0.06 0.58 0.81", "force_constant_eV/Å²": 24.8, "own_wavenumber_cm⁻¹": 693, "quartiles_cm⁻¹": [610, 750, 760]}, {"axis": "0.98 -0.13 0.16", "force_constant_eV/Å²": 16.5, "own_wavenumber_cm⁻¹": 565, "quartiles_cm⁻¹": [490, 580, 650]}, {"axis": "0.20 0.80 -0.56", "force_constant_eV/Å²": 14.5, "own_wavenumber_cm⁻¹": 531, "quartiles_cm⁻¹": [440, 510, 590]}]}], "own_wavenumber_of_N#1_along_its_stiffest_axis": {"by_method_cm⁻¹": {"r²SCAN": 693, "HSE06": 701, "PBEsol": 678, "RPBE": 678}, "methods'_range_as_%_of_their_mean": 3.4}, "bonds_by_method_Å": {"N#1–Ta#2": {"r²SCAN": 1.983, "HSE06": 1.974, "PBEsol": 1.98, "RPBE": 1.993}}, "host_crystal": {"primitive_cell_Å": ["0.0000 5.0511 0.0000", "-0.0077 0.0000 5.0781", "5.2654 0.0000 -0.0080"], "supercell_matrices": {"96 sites": [[0, 0, 2], [1, 2, 0], [-2, 0, 1]]}}, "run_times": ["r²SCAN relaxation, force constants and local modes, in VASP, in the small cell (96 atoms): 5,245 s on 16 vCPUs (Intel Xeon).", "HSE06 relaxation and displacements, in VASP, in the small cell (96 atoms): 6,708 s on 32 vCPUs (AMD EPYC).", "PBEsol relaxation and displacements, in VASP, in the small cell (96 atoms): 884 s on 16 vCPUs (AMD EPYC).", "RPBE relaxation and displacements, in VASP, in the small cell (96 atoms): 1,181 s on 16 vCPUs (AMD EPYC).", "r²SCAN single point at another spin, in VASP, in the small cell (96 atoms): 465 s on 16 vCPUs (AMD EPYC)."]}